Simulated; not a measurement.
{"material": "Fm-3m LaMg₃(110) on Fm-3m MgO(100)", "family": "metals on semiconductors and insulators", "design": {"substrate": "MgO", "film": "LaMg3", "fit": 1}, "method": "One abrupt interface between two stoichiometric slabs in vacuum, at 0 K, with the film strained to the substrate. Indices are on the axes of each space group's standard setting. Each crystal was relaxed beforehand in r²SCAN+rVV10 in VASP. The learned potential PET-MAD ranked its faces and endings, and with D3 chose the arrangement, and but for magnetic metals and some other magnets set the film's thinning and inner displacements and each slab's far face, which DFT holds as they are. r²SCAN+rVV10 in our DFT code (PAW, 480 eV, dipole correction) relaxed up to 6 Å on each side of the interface, and the same atoms of each slab alone, for up to three pairs of endings. The values are those of the pair with the highest work of separation less the cost of its two cuts, which is the potential's less what the bare slabs gain in DFT. Band edges are those of the unstrained bulk crystals in HSE06, plus any spin–orbit shift from r²SCAN in VASP, lined up by the atoms' potentials in each slab's middle, and followed to the interface along any field there.", "check_against_measurements": {"summary": "The barriers were compared with published measurements on 249 pairs, whatever face was measured and with a pair's two barriers related by its measured gap, and were 0.45 eV off for electrons and 0.53 for holes (root mean square), with the largest misses on wide gaps. Their differences between two substrates under one metal beat predicting none, though for electrons only narrowly without the gaps of over 5 eV, but those between two metals on one substrate didn't: they were 0.44 eV off against 0.38, though 70% of those measured at 0.2 eV or more had the right sign. The works were compared with those of 62 pairs, mostly from liquid drops on ceramics or glass and then raised by 28% (the median by which the solid metals' calculated surface energies exceed their liquids' measured surface tensions), and were 0.76 J/m² too high on average, most of all on nitrides, SiC and diamond, and their differences were worse than predicting none (1.04 against 0.54 J/m²). The dipole is unchecked. Where two metals' barriers were calculated to differ by 0.65 eV or more, the measured difference was typically a third of that, so a ranking of metals is the calculation's, and may not hold in real contacts. The 25 electron barriers that were calculated at 0.6 eV or less, with 1.5 eV or more for holes, were 0.5 eV too low on average. About a fifth of the library was added after this comparison: most of its magnets, ordered alloys and semimetals, every crystal of over 24 atoms, and those with Pr, Nd or a noble gas. Eleven electron barriers with those metals, seven of them Cr's, were then 0.77 eV off, or 0.43 without Cr on BN, which was 2.2 eV too low. Three more were stopped unfinished.", "properties": {"electron barrier": {"bar": "missed, with an error in a change of substrate of 0.63 eV, against a bar of 0.40 and 1.31 for predicting no change", "least_change_taken_as_resolved": "0.65 eV"}, "hole barrier": {"bar": "missed, with an error in a change of substrate of 0.80 eV, against a bar of 0.40 and 1.71 for predicting no change", "least_change_taken_as_resolved": "0.8 eV"}}, "failed": {"a barrier's change between two metals on one substrate": "an error of 0.44 eV, against a bar of 0.40 and 0.38 for predicting no change", "work of separation": "an error in a change of 1.04 J/m², against a bar of 0.45 and 0.54 for predicting no change"}}, "known_limit": "Against measurements of liquid metals on crystals with a gap, this method's works of separation did worse than predicting no change. They are those of ideal, clean faces, and can be many times the measured ones, above all on diamond, SiC and nitrides. Our DFT code often warns that a k-mesh, which is shifted off Γ, lacks the crystal's symmetry. For 107 bulk crystals with that warning, the HSE06 gaps were within 0.1 eV of VASP's. Its effect on the slabs is untested.", "warnings": ["Nothing tests how far the two crystals would react in time, or whether this interface could be grown. Other faces, endings or oxygen contents can give very different values."], "substrate": {"formula": "MgO", "space_group": "Fm-3m", "lattice_lengths_A": [4.185, 4.185, 4.185], "face": "(100)", "cells_in_the_ending": 1, "outer_planes_before_relaxing": "MgO, MgO at 2.1 Å", "on_the_relaxed_bare_face": "each element's outermost atom lies at a depth of 0.0 Å for O and 0.0 Å for Mg", "hse06_gap_eV": 6.69, "r2scan_rvv10_gap_without_spin_orbit_coupling_eV": 5.78, "spin_orbit_coupling_included": false, "bare_ionisation_energy_eV": 6.3, "bare_electron_affinity_eV": -0.39}, "film": {"formula": "LaMg3", "space_group": "Fm-3m", "lattice_lengths_A": [7.47, 7.47, 7.47], "face": "(110)", "cells_in_the_ending": 1, "outer_planes_before_relaxing": "LaMg₃, LaMg₃ at 2.6 Å", "on_the_relaxed_bare_face": "each element's outermost atom lies at a depth of 0.0 Å for Mg and 0.2 Å for La", "note": "The lattice lengths are the unstrained crystal's, and the bare levels the strained film's.", "bare_work_function_eV": 3.61}, "fit": "2 cells of LaMg₃(110) on 9 of MgO(100), with [1-12] along [011], in 78.8 Å² and 202 atoms; the film is strained by +2.9% and −3.0% in the plane and +0.1% along its normal", "values": {"electron_barrier_eV": 2.39, "hole_barrier_eV": 4.31, "work_of_separation_J_per_m2": 0.71, "shortest_distance_across_A": 2.22, "interface_dipole_eV": 1.61}, "standard_errors": {}, "definitions": {"electron_barrier_eV": "The substrate's conduction edge less the Fermi level.", "hole_barrier_eV": "The Fermi level less the substrate's valence edge.", "work_of_separation_J_per_m2": "The energy to part the interface into two relaxed slabs, with the film still strained.", "shortest_distance_across_A": "The shortest distance between an atom of the substrate and one of the film.", "interface_dipole_eV": "How far joining raises the film's levels against the substrate's, from where a common vacuum level puts them."}, "search": ["the learned potential PET-MAD, with D3's dispersion, relaxed 32 placings, and has a work of separation of 0.73 J/m² for this one", "MgO ends, before relaxing and in one cell of its face, in MgO, MgO at 2.1 Å", "LaMg₃ ends, before relaxing and in one cell of its face, in LaMg₃, LaMg₃ at 2.6 Å"], "other_endings": [], "bonding": "shortest distance across 2.22 Å (Mg–O, the film's atom first); contacts within 1.17 times their covalent radii and 0.7 Å of both atoms' shortest: Mg–O 2.5 per nm² at 2.22 Å, La–O 2.5 per nm² at 2.67 Å", "structure": {"cell_A": [[-8.877, 0.0, 0.0], [-2.959, -8.877, 0.0], [0.0, 0.0, 44.8]], "symbols": "Mg O Mg O Mg O Mg O Mg O Mg O Mg O Mg O Mg O Mg O Mg O Mg O Mg O Mg O Mg O Mg O Mg O Mg O Mg O Mg O Mg O Mg O Mg O Mg O Mg O Mg O Mg O Mg O Mg O Mg O Mg O Mg O Mg O Mg O Mg O Mg O Mg O Mg O Mg O Mg O Mg O Mg O Mg O Mg O Mg O Mg O Mg O Mg O Mg O Mg O Mg O Mg O Mg O Mg O Mg O Mg O Mg O Mg O Mg O Mg O Mg O Mg O Mg O Mg O Mg O Mg O Mg O Mg O Mg O Mg O Mg O Mg O Mg O Mg O Mg O Mg O Mg O Mg O Mg O Mg O Mg O La Mg Mg Mg La Mg Mg Mg La Mg Mg Mg La Mg Mg Mg La Mg Mg Mg La Mg Mg Mg La Mg Mg Mg La Mg Mg Mg La Mg Mg Mg La Mg Mg Mg", "substrate_atoms": 162, "positions_from_the_learned_potential_A": [[-8.88, -5.92, 7.3], [-7.4, -4.44, 7.28], [-7.4, -4.44, 9.39], [-8.88, -5.92, 9.41], [-5.92, -2.96, 11.48], [-7.4, -4.44, 11.5], [-7.4, -4.44, 13.58], [-8.88, -2.96, 13.58], [-8.88, -5.92, 15.67], [-7.4, -4.44, 15.67], [-7.4, -4.44, 17.77], [-5.92, -5.92, 17.77], [-8.87, -5.91, 19.86], [-7.39, -4.43, 19.86], [-7.4, -4.43, 21.98], [-8.87, -5.92, 21.92], [-8.92, -5.94, 24.03], [-7.45, -4.45, 24.15], [-8.88, -2.96, 7.3], [-7.4, -1.48, 7.28], [-7.4, -1.48, 9.39], [-8.88, -2.96, 9.41], [-5.92, -0.0, 11.48], [-7.4, -1.48, 11.5], [-7.4, -1.48, 13.58], [-8.88, -0.0, 13.58], [-8.88, -2.96, 15.67], [-7.4, -1.48, 15.67], [-7.4, -1.48, 17.77], [-5.92, -2.96, 17.77], [-8.87, -2.96, 19.86], [-7.39, -1.48, 19.86], [-7.39, -1.48, 21.98], [-8.85, -2.95, 21.95], [-8.94, -2.92, 24.1], [-7.39, -1.43, 24.21], [-5.92, -5.92, 7.3], [-4.44, -4.44, 7.28], [-4.44, -4.44, 9.39], [-5.92, -5.92, 9.41], [-2.96, -2.96, 11.48], [-4.44, -4.44, 11.5], [-4.44, -4.44, 13.58], [-5.92, -2.96, 13.58], [-5.92, -5.92, 15.67], [-4.44, -4.44, 15.67], [-4.44, -4.44, 17.77], [-2.96, -5.92, 17.77], [-5.92, -5.91, 19.86], [-4.45, -4.43, 19.86], [-4.44, -4.44, 21.98], [-5.92, -5.9, 21.96], [-5.94, -5.98, 24.09], [-4.44, -4.49, 24.22], [-5.92, -2.96, 7.3], [-4.44, -1.48, 7.28], [-4.44, -1.48, 9.39], [-5.92, -2.96, 9.41], [-2.96, -0.0, 11.48], [-4.44, -1.48, 11.5], [-4.44, -1.48, 13.58], [-5.92, -0.0, 13.58], [-5.92, -2.96, 15.67], [-4.44, -1.48, 15.67], [-4.44, -1.48, 17.77], [-2.96, -2.96, 17.77], [-5.92, -2.96, 19.87], [-4.44, -1.49, 19.86], [-4.43, -1.49, 21.97], [-5.92, -2.96, 22.03], [-5.92, -2.96, 24.22], [-4.38, -1.46, 24.15], [-5.92, -0.0, 7.3], [-7.4, -7.4, 7.28], [-7.4, -7.4, 9.39], [-5.92, -0.0, 9.41], [-5.92, -5.92, 11.48], [-7.4, -7.4, 11.5], [-7.4, -7.4, 13.58], [-8.88, -5.92, 13.58], [-5.92, -0.0, 15.67], [-7.4, -7.4, 15.67], [-7.4, -7.4, 17.77], [-2.96, -0.0, 17.77], [-5.91, -0.01, 19.86], [-7.4, -7.4, 19.85], [-7.4, -7.4, 21.93], [-5.91, -0.02, 21.95], [-8.85, -8.81, 24.09], [-7.39, -7.4, 23.98], [-2.96, -5.92, 7.3], [-1.48, -4.44, 7.28], [-1.48, -4.44, 9.39], [-2.96, -5.92, 9.41], [-8.88, -2.96, 11.48], [-1.48, -4.44, 11.5], [-1.48, -4.44, 13.58], [-2.96, -2.96, 13.58], [-2.96, -5.92, 15.67], [-1.48, -4.44, 15.67], [-1.48, -4.44, 17.77], [-8.88, -5.92, 17.77], [-2.96, -5.91, 19.86], [-1.48, -4.43, 19.85], [-1.48, -4.44, 21.93], [-2.97, -5.92, 21.93], [-2.94, -5.95, 24.06], [-10.36, -4.46, 23.96], [-2.96, -2.96, 7.3], [-1.48, -1.48, 7.28], [-1.48, -1.48, 9.39], [-2.96, -2.96, 9.41], [-0.0, -0.0, 11.48], [-1.48, -1.48, 11.5], [-1.48, -1.48, 13.58], [-2.96, -0.0, 13.58], [-2.96, -2.96, 15.67], [-1.48, -1.48, 15.67], [-1.48, -1.48, 17.77], [-8.88, -2.96, 17.77], [-2.97, -2.96, 19.86], [-1.48, -1.49, 19.85], [-1.47, -1.48, 21.93], [-2.98, -2.97, 21.95], [-2.89, -2.99, 24.09], [-1.47, -1.46, 23.95], [-2.96, -0.0, 7.3], [-4.44, -7.4, 7.28], [-4.44, -7.4, 9.39], [-2.96, -0.0, 9.41], [-2.96, -5.92, 11.48], [-4.44, -7.4, 11.5], [-4.44, -7.4, 13.58], [-5.92, -5.92, 13.58], [-2.96, -0.0, 15.67], [-4.44, -7.4, 15.67], [-4.44, -7.4, 17.77], [-0.0, -0.0, 17.77], [-2.96, -0.0, 19.86], [-4.44, -7.4, 19.85], [-4.44, -7.4, 21.93], [-2.96, -0.0, 21.92], [-5.87, -8.85, 24.03], [-4.44, -7.4, 23.99], [-0.0, -0.0, 7.3], [-10.36, -7.4, 7.28], [-10.36, -7.4, 9.39], [-0.0, -0.0, 9.41], [-8.88, -5.92, 11.48], [-10.36, -7.4, 11.5], [-10.36, -7.4, 13.58], [-2.96, -5.92, 13.58], [0.0, 0.0, 15.67], [-10.36, -7.4, 15.67], [-10.36, -7.4, 17.77], [-8.88, -8.88, 17.77], [-8.87, -0.0, 19.86], [-10.35, -7.4, 19.85], [-10.35, -7.4, 21.93], [-8.86, -0.0, 21.93], [-2.97, -8.85, 24.06], [-10.34, -7.4, 23.98], [-7.39, -0.75, 37.32], [-1.48, -2.97, 37.18], [-7.47, -4.07, 37.51], [-10.27, -6.3, 37.52], [-8.87, -5.18, 34.83], [-5.91, -2.97, 34.8], [-2.99, -4.02, 34.71], [-8.84, -1.91, 34.72], [-7.4, -0.74, 32.15], [-1.48, -2.95, 32.15], [-7.42, -4.01, 32.15], [-10.33, -6.34, 32.15], [-8.74, -5.09, 29.38], [-5.91, -2.96, 29.59], [-2.88, -4.08, 29.65], [-8.95, -1.84, 29.65], [-7.34, -1.16, 26.97], [-1.48, -2.96, 27.14], [-7.66, -4.42, 26.32], [-10.44, -6.54, 26.97], [-4.43, -5.18, 37.32], [-7.39, -7.41, 37.18], [-4.51, -8.51, 37.51], [-4.35, -1.86, 37.52], [-2.95, -0.75, 34.83], [-2.95, -7.4, 34.8], [-8.9, -8.46, 34.71], [-5.88, -6.35, 34.72], [-4.44, -5.18, 32.15], [-7.4, -7.39, 32.15], [-4.46, -8.45, 32.15], [-4.42, -1.9, 32.15], [-3.1, -0.83, 29.37], [-2.95, -7.4, 29.62], [-8.97, -8.38, 29.53], [-5.82, -6.41, 29.51], [-4.48, -4.74, 26.95], [-7.41, -7.4, 27.0], [-4.36, -8.23, 26.97], [-4.16, -1.49, 26.32]], "relaxed_positions_A": [[-8.88, -5.92, 7.3], [-7.4, -4.44, 7.28], [-7.4, -4.44, 9.39], [-8.88, -5.92, 9.41], [-5.92, -2.96, 11.48], [-7.4, -4.44, 11.5], [-7.4, -4.44, 13.58], [-8.88, -2.96, 13.58], [-8.88, -5.92, 15.67], [-7.4, -4.44, 15.67], [-7.4, -4.44, 17.77], [-5.92, -5.92, 17.77], [-8.87, -5.91, 19.86], [-7.39, -4.43, 19.87], [-7.4, -4.43, 21.99], [-8.87, -5.91, 21.94], [-8.91, -5.94, 24.05], [-7.44, -4.45, 24.19], [-8.88, -2.96, 7.3], [-7.4, -1.48, 7.28], [-7.4, -1.48, 9.39], [-8.88, -2.96, 9.41], [-5.92, -0.0, 11.48], [-7.4, -1.48, 11.5], [-7.4, -1.48, 13.58], [-8.88, 0.0, 13.58], [-8.88, -2.96, 15.67], [-7.4, -1.48, 15.67], [-7.4, -1.48, 17.77], [-5.92, -2.96, 17.77], [-8.87, -2.96, 19.87], [-7.39, -1.49, 19.87], [-7.39, -1.48, 21.99], [-8.85, -2.95, 21.98], [-8.94, -2.94, 24.09], [-7.41, -1.42, 24.26], [-5.92, -5.92, 7.3], [-4.44, -4.44, 7.28], [-4.44, -4.44, 9.39], [-5.92, -5.92, 9.41], [-2.96, -2.96, 11.48], [-4.44, -4.44, 11.5], [-4.44, -4.44, 13.58], [-5.92, -2.96, 13.58], [-5.92, -5.92, 15.67], [-4.44, -4.44, 15.67], [-4.44, -4.44, 17.77], [-2.96, -5.92, 17.77], [-5.92, -5.91, 19.87], [-4.45, -4.43, 19.87], [-4.44, -4.44, 21.99], [-5.92, -5.89, 21.97], [-5.95, -5.98, 24.07], [-4.43, -4.5, 24.26], [-5.92, -2.96, 7.3], [-4.44, -1.48, 7.28], [-4.44, -1.48, 9.39], [-5.92, -2.96, 9.41], [-2.96, -0.0, 11.48], [-4.44, -1.48, 11.5], [-4.44, -1.48, 13.58], [-5.92, 0.0, 13.58], [-5.92, -2.96, 15.67], [-4.44, -1.48, 15.67], [-4.44, -1.48, 17.77], [-2.96, -2.96, 17.77], [-5.92, -2.96, 19.87], [-4.44, -1.49, 19.87], [-4.43, -1.49, 21.99], [-5.92, -2.96, 22.06], [-5.92, -2.96, 24.22], [-4.4, -1.47, 24.19], [-5.92, -0.0, 7.3], [-7.4, -7.4, 7.28], [-7.4, -7.4, 9.39], [-5.92, -0.0, 9.41], [-5.92, -5.92, 11.48], [-7.4, -7.4, 11.5], [-7.4, -7.4, 13.58], [-8.88, -5.92, 13.58], [-5.92, 0.0, 15.67], [-7.4, -7.4, 15.67], [-7.4, -7.4, 17.77], [-2.96, 0.0, 17.77], [-5.92, -0.01, 19.87], [-7.4, -7.4, 19.86], [-7.4, -7.4, 21.95], [-5.91, -0.03, 21.97], [-8.85, -8.81, 24.07], [-7.4, -7.4, 24.0], [-2.96, -5.92, 7.3], [-1.48, -4.44, 7.28], [-1.48, -4.44, 9.39], [-2.96, -5.92, 9.41], [-8.88, -2.96, 11.48], [-1.48, -4.44, 11.5], [-1.48, -4.44, 13.58], [-2.96, -2.96, 13.58], [-2.96, -5.92, 15.67], [-1.48, -4.44, 15.67], [-1.48, -4.44, 17.77], [-8.88, -5.92, 17.77], [-2.96, -5.91, 19.86], [-1.48, -4.43, 19.86], [-1.48, -4.44, 21.96], [-2.97, -5.91, 21.94], [-2.93, -5.97, 24.04], [-10.37, -4.46, 23.99], [-2.96, -2.96, 7.3], [-1.48, -1.48, 7.28], [-1.48, -1.48, 9.39], [-2.96, -2.96, 9.41], [-0.0, -0.0, 11.48], [-1.48, -1.48, 11.5], [-1.48, -1.48, 13.58], [-2.96, 0.0, 13.58], [-2.96, -2.96, 15.67], [-1.48, -1.48, 15.67], [-1.48, -1.48, 17.77], [-8.88, -2.96, 17.77], [-2.96, -2.96, 19.87], [-1.48, -1.49, 19.86], [-1.48, -1.48, 21.96], [-2.98, -2.97, 21.98], [-2.89, -2.97, 24.09], [-1.47, -1.46, 23.99], [-2.96, -0.0, 7.3], [-4.44, -7.4, 7.28], [-4.44, -7.4, 9.39], [-2.96, -0.0, 9.41], [-2.96, -5.92, 11.48], [-4.44, -7.4, 11.5], [-4.44, -7.4, 13.58], [-5.92, -5.92, 13.58], [-2.96, 0.0, 15.67], [-4.44, -7.4, 15.67], [-4.44, -7.4, 17.77], [0.0, 0.0, 17.77], [-2.96, -0.0, 19.86], [-4.44, -7.4, 19.86], [-4.44, -7.4, 21.94], [-2.97, -0.01, 21.94], [-5.88, -8.85, 24.05], [-4.45, -7.39, 23.99], [-0.0, -0.0, 7.3], [-10.36, -7.4, 7.28], [-10.36, -7.4, 9.39], [-0.0, -0.0, 9.41], [-8.88, -5.92, 11.48], [-10.36, -7.4, 11.5], [-10.36, -7.4, 13.58], [-2.96, -5.92, 13.58], [0.0, 0.0, 15.67], [-10.36, -7.4, 15.67], [-10.36, -7.4, 17.77], [-8.88, -8.88, 17.77], [-8.87, -0.0, 19.86], [-10.35, -7.4, 19.86], [-10.35, -7.4, 21.94], [-8.86, -0.01, 21.94], [-2.99, -8.83, 24.04], [-10.35, -7.41, 23.99], [-7.39, -0.75, 37.47], [-1.48, -2.97, 37.33], [-7.47, -4.07, 37.66], [-10.27, -6.3, 37.67], [-8.87, -5.19, 34.98], [-5.91, -2.97, 34.95], [-2.99, -4.02, 34.86], [-8.84, -1.92, 34.87], [-7.4, -0.74, 32.3], [-1.48, -2.96, 32.3], [-7.42, -4.01, 32.3], [-10.33, -6.35, 32.3], [-8.81, -5.13, 29.49], [-5.92, -2.96, 29.62], [-2.94, -4.09, 29.72], [-8.89, -1.83, 29.72], [-7.44, -1.08, 26.9], [-1.48, -2.96, 27.26], [-7.62, -4.39, 26.4], [-10.43, -6.57, 27.05], [-4.43, -5.19, 37.47], [-7.39, -7.41, 37.33], [-4.51, -8.51, 37.66], [-4.35, -1.87, 37.67], [-2.95, -0.75, 34.98], [-2.95, -7.41, 34.95], [-8.9, -8.46, 34.86], [-5.88, -6.35, 34.87], [-4.44, -5.18, 32.3], [-7.4, -7.4, 32.3], [-4.46, -8.45, 32.3], [-4.42, -1.91, 32.3], [-3.03, -0.79, 29.5], [-2.96, -7.4, 29.72], [-8.96, -8.44, 29.59], [-5.83, -6.36, 29.59], [-4.4, -4.84, 26.9], [-7.4, -7.4, 27.08], [-4.36, -8.23, 27.05], [-4.21, -1.53, 26.4]], "largest_force_eV_per_A": 0.042}, "run_times": ["structure search with the learned potential PET-MAD and D3 (202 atoms): 213 s on 16 vCPUs (AMD EPYC).", "r²SCAN+rVV10 potentials and edges of a bulk crystal in our DFT code (2 atoms): 6 s on 16 vCPUs (Intel Xeon).", "HSE06 band edges of a bulk crystal in our DFT code (2 atoms): 4 s on 16 vCPUs (AMD EPYC).", "r²SCAN+rVV10 relaxation of a slab in our DFT code, 3 runs (40 to 202 atoms): 53 to 584 s each on 16 vCPUs (AMD EPYC, Intel Xeon).", "r²SCAN+rVV10 single point of a slab in our DFT code, 3 runs (40 to 202 atoms): 43 to 560 s each on 16 vCPUs (AMD EPYC, Intel Xeon)."]}